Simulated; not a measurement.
{"material": "P6₃/mcm Zr₅Al₃C(10-10) on F-43m AlAs(110)", "family": "metals on semiconductors and insulators", "design": {"substrate": "AlAs", "film": "Zr5Al3C", "fit": 1}, "method": "One abrupt interface between two stoichiometric slabs in vacuum, at 0 K, with the film strained to the substrate. Indices are on the axes of each space group's standard setting. Each crystal was relaxed beforehand in r²SCAN+rVV10 in VASP. The learned potential PET-MAD ranked its faces and endings, and with D3 chose the arrangement, and but for magnetic metals and some other magnets set the film's thinning and inner displacements and each slab's far face, which DFT holds as they are. r²SCAN+rVV10 in our DFT code (PAW, 480 eV, dipole correction) relaxed up to 6 Å on each side of the interface, and the same atoms of each slab alone, for up to three pairs of endings. The values are those of the pair with the highest work of separation less the cost of its two cuts, which is the potential's less what the bare slabs gain in DFT. Band edges are those of the unstrained bulk crystals in HSE06, plus any spin–orbit shift from r²SCAN in VASP, lined up by the atoms' potentials in each slab's middle, and followed to the interface along any field there.", "check_against_measurements": {"summary": "The barriers were compared with published measurements on 249 pairs, whatever face was measured and with a pair's two barriers related by its measured gap, and were 0.45 eV off for electrons and 0.53 for holes (root mean square), with the largest misses on wide gaps. Their differences between two substrates under one metal beat predicting none, though for electrons only narrowly without the gaps of over 5 eV, but those between two metals on one substrate didn't: they were 0.44 eV off against 0.38, though 70% of those measured at 0.2 eV or more had the right sign. The works were compared with those of 62 pairs, mostly from liquid drops on ceramics or glass and then raised by 28% (the median by which the solid metals' calculated surface energies exceed their liquids' measured surface tensions), and were 0.76 J/m² too high on average, most of all on nitrides, SiC and diamond, and their differences were worse than predicting none (1.04 against 0.54 J/m²). The dipole is unchecked. Where two metals' barriers were calculated to differ by 0.65 eV or more, the measured difference was typically a third of that, so a ranking of metals is the calculation's, and may not hold in real contacts. The 25 electron barriers that were calculated at 0.6 eV or less, with 1.5 eV or more for holes, were 0.5 eV too low on average. About a fifth of the library was added after this comparison: most of its magnets, ordered alloys and semimetals, every crystal of over 24 atoms, and those with Pr, Nd or a noble gas. Eleven electron barriers with those metals, seven of them Cr's, were then 0.77 eV off, or 0.43 without Cr on BN, which was 2.2 eV too low. Three more were stopped unfinished.", "properties": {"electron barrier": {"bar": "missed, with an error in a change of substrate of 0.63 eV, against a bar of 0.40 and 1.31 for predicting no change", "least_change_taken_as_resolved": "0.65 eV"}, "hole barrier": {"bar": "missed, with an error in a change of substrate of 0.80 eV, against a bar of 0.40 and 1.71 for predicting no change", "least_change_taken_as_resolved": "0.8 eV"}}, "failed": {"a barrier's change between two metals on one substrate": "an error of 0.44 eV, against a bar of 0.40 and 0.38 for predicting no change", "work of separation": "an error in a change of 1.04 J/m², against a bar of 0.45 and 0.54 for predicting no change"}}, "known_limit": "Against measurements of liquid metals on crystals with a gap, this method's works of separation did worse than predicting no change. They are those of ideal, clean faces, and can be many times the measured ones, above all on diamond, SiC and nitrides. Our DFT code often warns that a k-mesh, which is shifted off Γ, lacks the crystal's symmetry. For 107 bulk crystals with that warning, the HSE06 gaps were within 0.1 eV of VASP's. Its effect on the slabs is untested.", "warnings": ["Nothing tests how far the two crystals would react in time, or whether this interface could be grown. Other faces, endings or oxygen contents can give very different values."], "caution": "Some of these results are doubtful; see the notes after them.", "substrate": {"formula": "AlAs", "space_group": "F-43m", "lattice_lengths_A": [5.667, 5.667, 5.667], "face": "(110)", "cells_in_the_ending": 1, "outer_planes_before_relaxing": "AlAs, AlAs at 2.0 Å", "on_the_relaxed_bare_face": "each element's outermost atom lies at a depth of 0.0 Å for As and 0.7 Å for Al", "hse06_gap_eV": 1.98, "r2scan_rvv10_gap_without_spin_orbit_coupling_eV": 1.76, "spin_orbit_coupling_included": true, "bare_ionisation_energy_eV": 5.74, "bare_electron_affinity_eV": 3.76}, "film": {"formula": "Zr5Al3C", "space_group": "P6_3/mcm", "lattice_lengths_A": [8.297, 8.297, 5.617], "face": "(10-10)", "cells_in_the_ending": 1, "outer_planes_before_relaxing": "Al₂, Zr₂ at 0.5 Å, Zr₂ at 1.3 Å, Zr₂Al₂C₂ at 2.9 Å", "on_the_relaxed_bare_face": "each element's outermost atom lies at a depth of 0.0 Å for Al, 0.4 Å for Zr and 2.9 Å for C", "note": "The lattice lengths are the unstrained crystal's, and the bare levels the strained film's.", "bare_work_function_eV": 4.58}, "fit": "1 cell of Zr₅Al₃C(10-10) on 2 of AlAs(110), with [0001] along [001], in 45.4 Å² and 72 atoms; the film is strained by +0.9% and −3.4% in the plane and +0.7% along its normal", "values": {"electron_barrier_eV": 0.55, "hole_barrier_eV": 1.43, "work_of_separation_J_per_m2": 1.85, "shortest_distance_across_A": 2.52, "interface_dipole_eV": 0.27}, "standard_errors": {}, "definitions": {"electron_barrier_eV": "The substrate's conduction edge less the Fermi level.", "hole_barrier_eV": "The Fermi level less the substrate's valence edge.", "work_of_separation_J_per_m2": "The energy to part the interface into two relaxed slabs, with the film still strained.", "shortest_distance_across_A": "The shortest distance between an atom of the substrate and one of the film.", "interface_dipole_eV": "How far joining raises the film's levels against the substrate's, from where a common vacuum level puts them."}, "search": ["the learned potential PET-MAD, with D3's dispersion, relaxed 32 placings, and has a work of separation of 2.04 J/m² for this one", "AlAs ends, before relaxing and in one cell of its face, in AlAs, AlAs at 2.0 Å", "Zr₅Al₃C ends, before relaxing and in one cell of its face, in Al₂, Zr₂ at 0.5 Å, Zr₂ at 1.3 Å, Zr₂Al₂C₂ at 2.9 Å"], "other_endings": [], "bonding": "shortest distance across 2.52 Å (Al–As, the film's atom first); contacts within 1.17 times their covalent radii and 0.7 Å of both atoms' shortest: Al–As 4.4 per nm² at 2.52–2.68 Å, Al–Al 6.6 per nm² at 2.63–2.72 Å, Zr–As 8.8 per nm² at 2.73–2.93 Å, Zr–Al 6.6 per nm² at 2.80–2.99 Å", "structure": {"cell_A": [[0.0, 5.667, 0.0], [-8.015, 0.0, 0.0], [0.0, 0.0, 44.8]], "symbols": "Al As Al As Al As Al As Al As Al As Al As Al As Al As Al As Al As Al As Al As Al As Al As Al As Al As Al As Al Al Zr Zr Zr Zr Zr Zr Al Al C C Zr Zr Zr Zr Al Al Al Al Zr Zr Zr Zr Zr Zr Al Al C C Zr Zr Zr Zr Al Al", "substrate_atoms": 36, "positions_from_the_learned_potential_A": [[-4.01, 5.24, 7.63], [-2.01, 4.08, 6.95], [-2.0, 2.85, 9.07], [-4.01, 1.43, 9.18], [-4.01, 5.65, 11.18], [-2.0, 4.22, 11.14], [-2.0, 2.83, 13.17], [-4.01, 1.42, 13.17], [-4.01, 0.0, 15.17], [-2.0, 4.25, 15.17], [-2.0, 2.83, 17.17], [-4.01, 1.42, 17.17], [-3.99, 5.65, 19.15], [-1.99, 4.25, 19.17], [-2.01, 2.88, 21.2], [-4.0, 1.48, 21.11], [-3.61, 0.67, 23.33], [-1.94, 4.45, 23.16], [-0.0, 5.24, 7.63], [-6.01, 4.08, 6.95], [-6.01, 2.85, 9.07], [-0.0, 1.43, 9.18], [-8.01, 5.65, 11.18], [-6.01, 4.22, 11.14], [-6.01, 2.83, 13.17], [0.0, 1.42, 13.17], [0.0, 0.0, 15.17], [-6.01, 4.25, 15.17], [-6.01, 2.83, 17.17], [-8.01, 1.42, 17.17], [-0.0, 5.64, 19.1], [-6.01, 4.25, 19.24], [-6.04, 2.78, 21.22], [-0.02, 1.38, 21.08], [-7.64, 5.59, 22.98], [-6.33, 3.2, 23.64], [-6.47, 2.8, 37.85], [-1.6, 0.08, 37.85], [-4.03, 4.27, 37.42], [-4.04, 1.43, 37.2], [-7.12, 0.01, 36.48], [-0.96, 2.87, 36.48], [-6.23, 2.83, 34.93], [-1.85, 0.04, 34.93], [-3.3, 2.98, 34.93], [-4.78, 5.55, 34.93], [-0.03, 4.27, 34.91], [-0.03, 1.44, 34.9], [-0.95, 2.87, 33.31], [-7.12, 0.01, 33.31], [-4.04, 4.27, 32.45], [-4.04, 1.44, 32.62], [-1.62, 0.08, 32.03], [-6.45, 2.79, 32.03], [-2.45, 2.79, 30.62], [-5.63, 0.08, 30.61], [-0.03, 4.27, 30.19], [-0.03, 1.44, 30.03], [-3.13, 0.0, 29.32], [-4.95, 2.85, 29.34], [-2.23, 2.84, 27.7], [-5.85, 0.03, 27.69], [-7.29, 2.98, 27.74], [-0.8, 5.62, 27.74], [-4.05, 4.25, 27.74], [-4.04, 1.41, 27.69], [-4.99, 2.84, 26.15], [-3.12, 5.63, 26.1], [-0.15, 4.28, 25.34], [-7.92, 1.48, 25.46], [-5.63, 5.52, 24.82], [-2.46, 2.69, 24.84]], "relaxed_positions_A": [[-4.01, 5.24, 7.63], [-2.01, 4.08, 6.95], [-2.0, 2.85, 9.07], [-4.01, 1.43, 9.18], [-4.01, 5.65, 11.18], [-2.0, 4.22, 11.14], [-2.0, 2.83, 13.17], [-4.01, 1.42, 13.17], [-4.01, 0.0, 15.17], [-2.0, 4.25, 15.17], [-2.0, 2.83, 17.17], [-4.01, 1.42, 17.17], [-3.99, 5.65, 19.18], [-1.99, 4.24, 19.18], [-1.99, 2.9, 21.25], [-3.98, 1.5, 21.11], [-3.63, 0.71, 23.37], [-1.92, 4.51, 23.18], [-0.0, 5.24, 7.63], [-6.01, 4.08, 6.95], [-6.01, 2.85, 9.07], [-0.0, 1.43, 9.18], [-8.01, 5.65, 11.18], [-6.01, 4.22, 11.14], [-6.01, 2.83, 13.17], [0.0, 1.42, 13.17], [0.0, 0.0, 15.17], [-6.01, 4.25, 15.17], [-6.01, 2.83, 17.17], [-8.01, 1.42, 17.17], [-0.01, 5.65, 19.13], [-6.01, 4.25, 19.23], [-6.03, 2.8, 21.23], [-0.01, 1.39, 21.1], [-7.56, 5.5, 22.93], [-6.36, 3.14, 23.66], [-6.49, 2.79, 37.87], [-1.62, 0.07, 37.88], [-4.05, 4.26, 37.44], [-4.06, 1.42, 37.22], [-7.13, -0.0, 36.51], [-0.98, 2.85, 36.51], [-6.25, 2.81, 34.95], [-1.86, 0.03, 34.95], [-3.31, 2.97, 34.95], [-4.8, 5.54, 34.95], [-0.05, 4.26, 34.93], [-0.05, 1.42, 34.93], [-0.97, 2.85, 33.33], [-7.14, -0.01, 33.33], [-4.06, 4.26, 32.47], [-4.06, 1.42, 32.64], [-1.64, 0.07, 32.06], [-6.47, 2.77, 32.05], [-2.47, 2.77, 30.64], [-5.65, 0.07, 30.63], [-0.05, 4.25, 30.21], [-0.05, 1.42, 30.05], [-3.15, -0.0, 29.33], [-4.97, 2.84, 29.34], [-2.25, 2.83, 27.73], [-5.88, 0.03, 27.68], [-7.3, 2.93, 27.74], [-0.82, 5.62, 27.74], [-4.06, 4.24, 27.75], [-4.04, 1.41, 27.69], [-4.99, 2.85, 26.15], [-3.15, 5.61, 26.13], [-0.17, 4.25, 25.35], [-7.95, 1.43, 25.43], [-5.64, 5.46, 24.79], [-2.47, 2.69, 24.83]], "largest_force_eV_per_A": 0.03}, "notes_on_the_results": {"warnings": ["The joined cell has rearranged, moving an atom of As in AlAs by 1.3 Å, and another search could end elsewhere."]}, "run_times": ["structure search with the learned potential PET-MAD and D3 (72 atoms): 150 s on 16 vCPUs (AMD EPYC).", "r²SCAN+rVV10 potentials and edges of a bulk crystal in our DFT code (2 atoms): 4 s on 16 vCPUs (AMD EPYC).", "HSE06 band edges of a bulk crystal in our DFT code (2 atoms): 6 s on 16 vCPUs (AMD EPYC).", "r²SCAN+rVV10 relaxation of a slab in our DFT code, 3 runs (36 to 72 atoms): 19 to 111 s each on 16 vCPUs (AMD EPYC, Intel Xeon).", "r²SCAN+rVV10 single point of a slab in our DFT code, 3 runs (36 to 72 atoms): 45 to 87 s each on 16 vCPUs (AMD EPYC, Intel Xeon)."]}